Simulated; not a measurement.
{"reaction": "RuF5 + H2O2 → Ru(OOH)F4 + HF", "what": "Protolysis in the gas: the OOH of H2O2 takes the place of F on Ru, and that leaves with its H.", "about": "One reaction of two uncharged molecules in the gas. The first is a precursor for atomic layer or chemical vapour deposition, a fragment of one or the product of its earlier exchanges, and the other a co-reactant, etchant, by-product or radical that it may meet. Such reactions run where doses overlap, and are only analogues of those on a surface. The reaction was listed by rule, so the same pair may react faster in another way, and its molecules may never have been made. Each is taken as a monomer, though some, such as BH3 and many of Al's, dimerise. Formulas show which atoms are joined, and no multiple bonds.", "method": {"program": "PySCF 2.15.1, in Gaussian basis sets with density fitting. Elements beyond Kr have scalar-relativistic core potentials, and lighter ones no relativity.", "search": "The learned potential OrbMol-v2 searched each molecule's shapes, conformers and spins. It sought the path from random guesses with the bonds half made, and by drawing the free molecules together, and followed each saddle down on both sides. Isomers of one complex are taken to interconvert freely.", "structures": "The lowest few forms of each molecule and the lowest path's saddles were relaxed in ωB97X-D3(BJ), in def2-TZVP with def2-SVP on C and H. So were that path's intermediates, and the reactants' complex and the deepest one where the potential binds them by over 34 kJ/mol, in one whole spin. That functional also gave the harmonic vibrations (by finite differences), the dipoles, the Mayer bond orders and the Hirshfeld charges, whose free atoms are spherical, spin-restricted Hartree–Fock ones. A structure that is marked as repeated is ωB97X-V's instead, as are its vibrations.", "energies": "Single points on those structures in def2-TZVPD, with no counterpoise correction. ωB97M-V is the main method, and each molecule has the spin that is lowest in it. Open shells are unrestricted, and so is a singlet saddle, pair's complex or molecule with a partly filled d shell, where ωB97X-D3(BJ) finds that lower. Those states were tested for stability only in that functional, from which the others start. The d⁰ molecules of Cr, Ru and Os were tested too, unless a doubt says otherwise, but are taken as open shells only where all four functionals prefer that by 8 kJ/mol or more, since exact exchange favours it. Other singlet molecules are restricted and untested. r²SCAN has no exact exchange, and usually puts barriers too low. Spin–orbit coupling is left out, but for the levels of free O, OH and halogen atoms, which are from separate first-order PBE0 runs in our DFT code.", "CCSD(T)": "On restricted Hartree–Fock orbitals with a frozen core, in def2-TZVPP, plus MP2's change on going to def2-QZVPP. It isn't extrapolated to a complete basis. Transition metals' outer s and p shells, and the d shells of Ga to Br and In to I, are correlated in these valence bases with no counterpoise correction, which overbinds their saddles and complexes (by up to 26 kJ/mol, or 39%, in a few tests in MP2).", "thermal_terms": "Ideal gases at 1 bar, of rigid rotors with unscaled harmonic vibrations, each in one conformer. The entropy of modes under about 100 cm⁻¹ is damped by Grimme's formula. All the methods share these terms.", "rates": "Transition-state theory from the free reactants over each saddle, with Eckart's tunnelling. That is in series with their meeting, as hard spheres 5 Å across, and with the products' parting, by detailed balance with such a meeting (or for a single product, with its falling apart at kT/h). They're forward rates, in the limit of high pressure, with any complex in a steady state. An error of 10 kJ/mol changes one eightfold at 300 °C. The shared entropies' error can be tenfold too, and isn't in the spread."}, "known_errors": ["Against measurements on small molecules, ωB97M-V missed three of our five marks. Its reaction enthalpies are off by 7 kJ/mol on average (8%) in 27 cases with no transition metal, which passed, and by 20 (24%) in 14 with one, which missed. Its 16 rates of abstraction are off threefold on average, which passed. Its 12 other rates are off twentyfold, and their changes between like cases by 106%, which missed. The worst are its only two of transition metals: Ti(NMe2)4 with NH3 is ten million times too slow, for no known reason, and Fe(CO)4 with H2, which changes spin, 20,000 times too fast. Its 20 activation energies are off by 7 kJ/mol (42%), which missed. In that order CCSD(T), which lacks that Ti case, is off by 6%, 16%, elevenfold, eightfold and 21%. Four more cases have no calculated rate. Nearly all the rates are of silanes and germanes, and none is of Mo, W, Ru, Rh or Ir, nor of an exchange between centres, a silylation, an addition to an oxo or a transfer of O.", "In 47 random cases with a rate, most of them small, a separate search from other random starts gave one over ten times higher in 1 (2%), by 300,000 times, and over ten times lower in 2.", "DFT refines only the potential's lowest saddle for a stage, unless that fails. "], "molecules": {"RuF5": {"spin": "quartet", "reacting_bonds": ["Ru–F 1.83 Å, order 0.89"], "charges_e": ["Ru +1.02"], "dipole_D": 0.68, "symmetry_number": 4}, "H2O2": {"spin": "singlet", "reacting_bonds": ["H–O 0.97 Å, order 0.98"], "dipole_D": 1.85, "symmetry_number": 2}, "Ru(OOH)F4": {"spin": "quartet", "other_spins_over_it_kJ_mol": {"doublet": {"ωB97M-V": 0.8, "PW6B95-D3(BJ)": -0.7, "PBE0-D3(BJ)": 4.8, "r²SCAN-D4": 8.8}}, "reacting_bonds": ["Ru–O 1.85 Å, order 1.04; summed over that group's 2 donor atoms, 1.20"], "charges_e": ["Ru +0.95"], "dipole_D": 2.04, "symmetry_number": 1}, "HF": {"spin": "singlet", "reacting_bonds": ["H–F 0.93 Å, order 0.97"], "dipole_D": 1.9, "symmetry_number": 1}}, "reaction_enthalpy_at_298_K_kJ_mol": {"ωB97M-V": -57.1, "PW6B95-D3(BJ)": -63.9, "PBE0-D3(BJ)": -65.6, "r²SCAN-D4": -69.3, "CCSD(T)": -73.3, "range": "16.2 kJ/mol, 25% of their mean size", "signs": "agree"}, "of_which_zero_point_kJ_mol": -6.6, "reaction_entropy_at_298_K_J_mol_K": -7.7, "ωB97M-V_reaction_free_energy_at_1_bar_kJ_mol": {"100 °C": -54.1, "200 °C": -53.4, "300 °C": -52.8, "400 °C": -52.4}, "paths": [{"whole_spin": "quartet", "tries": 264, "path": "The lowest that one search found. A lower one may exist.", "another_search": "Those tries were in two searches, and the other's path is 0.0 powers of ten slower at 300 °C in ωB97M-V.", "stages": [{"repeated": "So it was repeated in ωB97X-V, which gave any structure and vibrations here.", "saddle_between": "the reactants' complex and the products' complex, by descents in DFT", "imaginary_mode_cm-1": "173i", "enthalpy_over_the_free_reactants_at_298_K_kJ_mol": {"ωB97M-V": -39.2, "PW6B95-D3(BJ)": -25.6, "PBE0-D3(BJ)": -15.0, "r²SCAN-D4": 25.5, "CCSD(T)": -9.8, "range": "64.7 kJ/mol, 281% of their mean size", "signs": "differ"}, "of_which_zero_point_kJ_mol": -0.8, "entropy_at_298_K_J_mol_K": -146.9, "parting": ["Ru–F 2.18 Å, order 0.28", "H–O 1.80 Å, order 0.07"], "forming": ["Ru–O 2.91 Å, order 0.11", "H–F 0.96 Å, order 0.87"], "charge_on_the_first_reactants_atoms_e": -0.25, "spin_on_them": 2.01, "structure_Å": "Ru 0.00 0.00 0.00; F -0.13 1.67 -1.40; F 0.10 1.20 1.37; F 1.85 0.03 -0.42; F 0.18 -1.49 1.05; F -1.80 -0.14 -0.15; O 1.79 -0.75 -2.84; H 2.13 -0.48 -1.93; O 0.53 -0.45 -2.82; H 0.07 1.18 -2.20"}], "lowest_complexes_found": [{"what": "the products' complex", "enthalpy_over_the_free_reactants_at_298_K_kJ_mol": {"ωB97M-V": -132.6, "PW6B95-D3(BJ)": -124.1, "PBE0-D3(BJ)": -116.2, "r²SCAN-D4": -109.4, "range": "23.2 kJ/mol, 19% of their mean size", "signs": "agree"}, "entropy_at_298_K_J_mol_K": -153.3, "parting": ["Ru–F 2.19 Å, order 0.32", "H–O 3.95 Å, order 0.00"], "forming": ["Ru–O 2.05 Å, order 0.56; summed over that group's 2 donor atoms, 0.63", "H–F 0.96 Å, order 0.85"], "charge_on_the_first_reactants_atoms_e": -0.36, "spin_on_them": 2.06}, {"what": "the reactants' complex", "enthalpy_over_the_free_reactants_at_298_K_kJ_mol": {"ωB97M-V": -76.1, "PW6B95-D3(BJ)": -61.2, "PBE0-D3(BJ)": -57.8, "r²SCAN-D4": -15.4, "range": "60.7 kJ/mol, 115% of their mean size", "signs": "agree"}, "entropy_at_298_K_J_mol_K": -144.9, "parting": ["Ru–F 2.09 Å, order 0.35", "H–O 1.32 Å, order 0.38"], "forming": ["Ru–O 3.68 Å, order 0.00", "H–F 1.07 Å, order 0.63"], "other_bonds_between_the_two": ["F–H 1.54 Å, order 0.13"], "charge_on_the_first_reactants_atoms_e": -0.29, "spin_on_them": 1.99}]}], "rates": {"°C": [100, 200, 300, 400], "log10_rate_constant_cm3_per_molecule_and_s": {"ωB97M-V": [-9.5, -9.8, -10.3, -10.7], "PW6B95-D3(BJ)": [-10.6, -11.1, -11.5, -11.7], "PBE0-D3(BJ)": [-12.0, -12.3, -12.4, -12.5], "r²SCAN-D4": [-17.7, -16.8, -16.1, -15.6], "CCSD(T)": [-12.8, -12.9, -12.9, -12.9], "range": [8.2, 7.0, 5.8, 4.9]}, "ωB97M-V_log10_chance_per_collision": [-0.1, -0.5, -1.0, -1.4], "ωB97M-V_limited_at_300_°C_by": "a saddle", "ωB97M-V_tunnelling_factor_at_the_highest_saddle": [1.0, 1.0, 1.0, 1.0]}, "doubts": ["Some of these results are doubtful; see the notes after them."], "notes_on_the_results": {"doubts": ["Its highest saddle lies below the free reactants in electronic energy, where transition-state theory overstates the rate."]}, "run_times": ["search over shapes, conformers and spins, with the learned potential OrbMol-v2, 4 runs (2 to 8 atoms): 12 to 39 s each on 4 vCPUs (AMD EPYC, Intel Xeon).", "ωB97X-D3(BJ) relaxations and vibrations, and single points in four functionals, in PySCF, 2 runs (6 to 8 atoms): 4,537 to 7,283 s each on 16 vCPUs (AMD EPYC).", "ωB97X-D3(BJ) relaxations and vibrations, and single points in four functionals, in PySCF, 2 runs (2 to 4 atoms): 10 to 23 s each on 4 vCPUs (AMD EPYC).", "search for a reaction's path, with the learned potential OrbMol-v2, 2 runs (10 atoms): 279 to 429 s each on 16 vCPUs (Intel Xeon).", "ωB97X-D3(BJ) saddle search and vibrations, and single points in four functionals, in PySCF (10 atoms): 3,355 s on 8 vCPUs (AMD EPYC).", "ωB97X-D3(BJ) relaxation of a complex, its vibrations, and single points in four functionals, in PySCF, 4 runs (10 atoms): 1,727 to 3,030 s each on 8 vCPUs (AMD EPYC, Intel Xeon).", "CCSD(T) in a triple-zeta basis, and MP2 in that and a quadruple-zeta one, in PySCF, 2 runs (10 atoms): 6,740 to 7,495 s each on 32 vCPUs (AMD EPYC).", "ωB97X-D3(BJ) single points along a path, and a saddle search from its top, in PySCF (10 atoms): 10,281 s on 8 vCPUs (AMD EPYC).", "ωB97X-V single points along a path, and a saddle search from its top, in PySCF (10 atoms): 7,146 s on 32 vCPUs (Intel Xeon).", "CCSD(T) in a triple-zeta basis, and MP2 in that and a quadruple-zeta one, in PySCF, 2 runs (6 to 8 atoms): 1,750 to 7,044 s each on 16 vCPUs (AMD EPYC).", "CCSD(T) in a triple-zeta basis, and MP2 in that and a quadruple-zeta one, in PySCF, 2 runs (2 to 4 atoms): 4 to 10 s each on 4 vCPUs (AMD EPYC)."]}